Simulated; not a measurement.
{"series": "Adsorption of the dimethylaminosilanes on bare hexagonal La₂O₃(0001)", "what_changes": "the number of amino groups", "about": "These values are gathered from the members' own records, and the series may have further members that aren't given here. A pair of members is compared in the methods that have both. The methods disagree on it if two put it in opposite orders, each by more than any stated margin, and it's otherwise too close to tell if one is within that margin. Signs are counted likewise. A percentage is null where the mean size is within the margin. Agreement between methods doesn't show that they're right.", "quantities": [{"quantity": "adsorption energy, in eV", "methods_and_checks": ["Plane-wave PAW DFT, with one adsorbate in a periodic slab's cell. A learned potential proposed the poses, r²SCAN+rVV10 relaxed the best, and the other functionals took its lowest structure, which they relaxed again on metals and left as it was elsewhere, so another form may be lower in them. Each value is for the lowest structure found in which the adsorbate stays whole, counted from the clean slab and the free adsorbate, and is negative for binding. A member that reacted in every start, or in effect in its lowest structure, is missing. Reactions weren't searched for and no barrier was calculated, so a member with no remark on a lower product may be only metastable too. Members can also differ in their cell, as each one's coverage shows, and unlike surfaces in their slab's thickness and in how fully they're ended."], "members": [{"member": "SiH4", "note": "0.8 per nm²; Si bonded to the surface's O at 1.81 Å; its class is unchecked against measurements", "r²SCAN+rVV10": -0.57, "rev-vdW-DF2": -0.35, "RPBE-D3": -0.16, "HSE06-D3": -0.8, "ωB97M-V": -0.56}, {"member": "SiH3(NMe2)", "note": "0.8 per nm²; N bonded to the surface's La at 2.61 Å; its class is unchecked against measurements", "r²SCAN+rVV10": -1.28, "rev-vdW-DF2": -0.97, "RPBE-D3": -0.84, "HSE06-D3": -1.59, "ωB97M-V": -1.26}, {"member": "SiH(NMe2)3", "note": "0.8 per nm²; Si bonded to the surface's O at 1.67 Å; its class is unchecked against measurements", "r²SCAN+rVV10": -1.35, "rev-vdW-DF2": -0.98, "RPBE-D3": -0.91, "HSE06-D3": -1.8, "ωB97M-V": -1.46}], "agreement": {"margin": 0.05, "all methods": {"on_each_member's_sign": {"agree": 3, "disagree": 0}, "on_each_pair's_order": {"agree": 2, "disagree": 0, "too_close_to_tell": 1}}, "rev-vdW-DF2 against r²SCAN+rVV10": {"on_each_member's_sign": {"agree": 3, "disagree": 0}, "on_each_pair's_order": {"agree": 2, "disagree": 0, "too_close_to_tell": 1}, "mean_difference": 0.3, "mean_absolute_difference_as_percent_of_the_mean_size": 28.1, "mean_absolute_difference_in_changes_between_members_as_percent_of_their_mean_size": 19.2}, "RPBE-D3 against r²SCAN+rVV10": {"on_each_member's_sign": {"agree": 3, "disagree": 0}, "on_each_pair's_order": {"agree": 3, "disagree": 0}, "mean_difference": 0.43, "mean_absolute_difference_as_percent_of_the_mean_size": 40.3, "mean_absolute_difference_in_changes_between_members_as_percent_of_their_mean_size": 3.8}, "HSE06-D3 against r²SCAN+rVV10": {"on_each_member's_sign": {"agree": 3, "disagree": 0}, "on_each_pair's_order": {"agree": 3, "disagree": 0}, "mean_difference": -0.33, "mean_absolute_difference_as_percent_of_the_mean_size": 30.9, "mean_absolute_difference_in_changes_between_members_as_percent_of_their_mean_size": 28.2}, "ωB97M-V against r²SCAN+rVV10": {"on_each_member's_sign": {"agree": 3, "disagree": 0}, "on_each_pair's_order": {"agree": 3, "disagree": 0}, "mean_difference": -0.0267, "mean_absolute_difference_as_percent_of_the_mean_size": 4.4, "mean_absolute_difference_in_changes_between_members_as_percent_of_their_mean_size": 16.7}}}]}